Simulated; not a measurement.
{"material": "Fdd2 Au₂O₃(010) on Pnnm FeSe₂(001)", "family": "junctions of semiconductors and insulators", "design": {"substrate": "FeSe2", "film": "Au2O3", "fit": 1}, "method": "One abrupt interface between two stoichiometric slabs in vacuum, at 0 K, with the film strained to the substrate. Indices are on the axes of each space group's standard setting. Each crystal was relaxed beforehand in r²SCAN+rVV10 in VASP. The learned potential PET-MAD ranked its faces and endings, and with D3 chose the arrangement, and but for magnetic metals and some other magnets set the film's thinning and inner displacements and each slab's far face, which DFT holds as they are. r²SCAN+rVV10 in our DFT code (PAW, 480 eV, dipole correction) relaxed up to 6 Å on each side of the interface, and the same atoms of each slab alone, for up to three pairs of endings. The values are those of the pair with the highest work of separation less the cost of its two cuts, which is the potential's less what the bare slabs gain in DFT. Band edges are those of the unstrained bulk crystals in HSE06, plus any spin–orbit shift, lined up by the atoms' potentials in each slab's middle, and followed to the interface along any field there. The spin–orbit shifts of FeSe₂ and Au₂O₃ are from r²SCAN in VASP.", "check_against_measurements": {"summary": "The valence offsets were compared with published measurements on 103 pairs, whatever face was measured, and the conduction offsets on 40, many of them derived from measured gaps. They were 0.91 and 0.93 eV off (root mean square). Half of the valence offsets were within 0.38 eV, but 19 missed by over 1 eV, and the worst by 3.9 eV. Sorted afterwards, those with a face that is said to be made neutral by a partly filled plane, or with a warning of a field, did no better than predicting no change, and those with a gap of over 6 eV were about 1.2 eV off. The work and the dipole are unchecked. About a fifth of the library was added after this comparison: most of its magnets, ordered alloys and semimetals, every crystal of over 24 atoms, and those with Pr, Nd or a noble gas.", "properties": {"valence offset": {"bar": "missed, with a mean error in a change of 0.92 eV, against a bar of 0.35 and 1.76 for predicting no change", "least_change_taken_as_resolved": "0.95 eV"}, "conduction offset": {"bar": "missed, with a mean error in a change of 0.70 eV, against a bar of 0.35 and 1.42 for predicting no change", "least_change_taken_as_resolved": "0.95 eV"}}}, "known_limit": "Our DFT code often warns that a k-mesh, which is shifted off Γ, lacks the crystal's symmetry. For 107 bulk crystals with that warning, the HSE06 gaps were within 0.1 eV of VASP's. Its effect on the slabs is untested.", "warnings": ["Nothing tests how far the two crystals would react in time, or whether this interface could be grown. Other faces, endings or oxygen contents can give very different values."], "caution": "Some of these results are doubtful; see the notes after them.", "substrate": {"formula": "FeSe2", "space_group": "Pnnm", "lattice_lengths_A": [4.77, 5.745, 3.572], "face": "(001)", "cells_in_the_ending": 1, "outer_planes_before_relaxing": "FeSe₂, FeSe₂ at 1.8 Å", "on_the_relaxed_bare_face": "each element's outermost atom lies at a depth of 0.0 Å for Se and 0.3 Å for Fe", "hse06_gap_eV": 1.55, "r2scan_rvv10_gap_without_spin_orbit_coupling_eV": 0.79, "spin_orbit_coupling_included": true, "bare_ionisation_energy_eV": 5.61, "bare_electron_affinity_eV": 4.06}, "film": {"formula": "Au2O3", "space_group": "Fdd2", "lattice_lengths_A": [10.542, 12.862, 3.847], "face": "(010)", "cells_in_the_ending": 1, "outer_planes_before_relaxing": "O, Au at 0.5 Å, O at 1.1 Å, Au at 1.6 Å", "on_the_relaxed_bare_face": "each element's outermost atom lies at a depth of 0.0 Å for O and 0.5 Å for Au", "note": "The lattice lengths are the unstrained crystal's, and the bare levels the strained film's.", "hse06_gap_eV": 2.47, "r2scan_rvv10_gap_without_spin_orbit_coupling_eV": 1.28, "spin_orbit_coupling_included": true, "bare_ionisation_energy_eV": 7.53, "bare_electron_affinity_eV": 5.06}, "fit": "4 cells of Au₂O₃(010) on 3 of FeSe₂(001), with [101] along [010], in 82.2 Å² and 257 atoms; the film is strained by +2.8% and −1.4% in the plane and −0.5% along its normal", "values": {"valence_offset_eV": -0.47, "conduction_offset_eV": 0.45, "work_of_separation_J_per_m2": 1.93, "shortest_distance_across_A": 1.77, "interface_dipole_eV": 1.45, "alignment": "straddling (type I), with the lower conduction edge in FeSe₂ and the higher valence edge in FeSe₂"}, "standard_errors": {}, "definitions": {"valence_offset_eV": "The film's valence edge less the substrate's.", "conduction_offset_eV": "The film's conduction edge less the substrate's.", "work_of_separation_J_per_m2": "The energy to part the interface into two relaxed slabs, with the film still strained.", "shortest_distance_across_A": "The shortest distance between an atom of the substrate and one of the film.", "interface_dipole_eV": "How far joining raises the film's levels against the substrate's, from where a common vacuum level puts them."}, "search": ["the learned potential PET-MAD, with D3's dispersion, relaxed 32 placings, and has a work of separation of 1.92 J/m² for this one", "FeSe₂ ends, before relaxing and in one cell of its face, in FeSe₂, FeSe₂ at 1.8 Å", "Au₂O₃ ends, before relaxing and in one cell of its face, in O, Au at 0.5 Å, O at 1.1 Å, Au at 1.6 Å"], "other_endings": [], "bonding": "shortest distance across 1.77 Å (O–Fe, the film's atom first); contacts within 1.17 times their covalent radii and 0.7 Å of both atoms' shortest: O–Fe 4.9 per nm² at 1.77–2.02 Å, O–Se 1.2 per nm² at 1.92 Å, Au–Se 4.9 per nm² at 2.38–2.96 Å, Au–Fe 1.2 per nm² at 2.51 Å", "structure": {"cell_A": [[0.0, 5.745, 0.0], [-14.311, 0.0, 0.0], [0.0, 0.0, 57.6]], "symbols": "Fe Se Se Fe Se Se Fe Se Se Fe Se Se Fe Se Se Fe Se Se Fe Se Se Fe Se Se Fe Se Se Fe Se Se Fe Se Se Fe Se Se Fe Se Se Fe Se Se Fe Se Se Fe Se Se Fe Se Se Fe Se Se Fe Se Se Fe Se Se Fe Se Se Fe Se Se Fe Se Se Fe Se Se Fe Se Se Fe Se Se Fe Se Se Fe Se Se Fe Se Se Fe Se Se Fe Se Se Fe Se Se Fe Se Se Fe Se Se Fe Se Se Fe Se Se Fe Se Se Fe Se Se Fe Se Se O Au O Au O O Au O Au O O Au O Au O O Au O Au O O Au O Au O O Au O Au O O Au O Au O O Au O Au O O Au O Au O O Au O Au O O Au O Au O O Au O Au O O Au O Au O O Au O Au O O Au O Au O O Au O Au O O Au O Au O O Au O Au O O Au O Au O O Au O Au O O Au O Au O O Au O Au O O Au O Au O O Au O Au O O Au O Au O O Au O Au O O Au O Au O O Au O Au O", "substrate_atoms": 117, "positions_from_the_learned_potential_A": [[-9.54, 5.74, 6.98], [-5.73, 3.68, 6.68], [-8.58, 2.06, 6.69], [-7.15, 2.87, 8.47], [-8.15, 4.96, 8.53], [-6.16, 0.78, 8.54], [-9.54, 5.74, 10.28], [-5.79, 3.62, 10.27], [-8.52, 2.13, 10.27], [-7.16, 2.87, 12.06], [-8.17, 4.99, 12.06], [-6.14, 0.75, 12.06], [-9.54, 0.0, 13.85], [-5.79, 3.62, 13.85], [-8.52, 2.12, 13.85], [-7.16, 2.87, 15.63], [-8.17, 4.99, 15.63], [-6.14, 0.75, 15.63], [-9.54, 0.0, 17.42], [-5.79, 3.62, 17.42], [-8.52, 2.12, 17.42], [-7.16, 2.87, 19.2], [-8.17, 4.99, 19.2], [-6.14, 0.75, 19.2], [-9.54, 0.0, 20.99], [-5.79, 3.62, 20.99], [-8.52, 2.12, 20.99], [-7.16, 2.87, 22.77], [-8.17, 4.99, 22.77], [-6.14, 0.75, 22.77], [-9.54, 0.01, 24.53], [-5.78, 3.65, 24.56], [-8.52, 2.15, 24.54], [-7.18, 2.96, 26.36], [-8.17, 5.07, 26.31], [-6.12, 0.86, 26.36], [-9.63, 0.08, 27.86], [-5.77, 3.81, 27.94], [-8.77, 2.26, 27.86], [-4.77, 5.74, 6.98], [-0.96, 3.68, 6.68], [-3.81, 2.06, 6.69], [-2.38, 2.87, 8.47], [-3.38, 4.96, 8.53], [-1.39, 0.78, 8.54], [-4.77, 5.74, 10.28], [-1.02, 3.62, 10.27], [-3.75, 2.13, 10.27], [-2.39, 2.87, 12.06], [-3.4, 4.99, 12.06], [-1.37, 0.75, 12.06], [-4.77, 0.0, 13.85], [-1.02, 3.62, 13.85], [-3.75, 2.12, 13.85], [-2.39, 2.87, 15.63], [-3.4, 4.99, 15.63], [-1.37, 0.75, 15.63], [-4.77, 0.0, 17.42], [-1.02, 3.62, 17.42], [-3.75, 2.12, 17.42], [-2.39, 2.87, 19.2], [-3.4, 4.99, 19.2], [-1.37, 0.75, 19.2], [-4.77, 0.0, 20.99], [-1.02, 3.62, 20.99], [-3.75, 2.12, 20.99], [-2.39, 2.87, 22.77], [-3.4, 4.99, 22.77], [-1.37, 0.75, 22.77], [-4.76, 0.02, 24.6], [-1.03, 3.6, 24.57], [-3.72, 2.12, 24.59], [-2.34, 2.82, 26.43], [-3.39, 5.0, 26.45], [-1.34, 0.66, 26.4], [-4.91, 0.21, 28.26], [-0.95, 3.52, 28.16], [-3.72, 2.1, 28.04], [-14.31, 5.74, 6.98], [-10.5, 3.68, 6.68], [-13.35, 2.06, 6.69], [-11.92, 2.87, 8.47], [-12.92, 4.96, 8.53], [-10.93, 0.78, 8.54], [-14.31, 5.74, 10.28], [-10.56, 3.62, 10.27], [-13.29, 2.13, 10.27], [-11.93, 2.87, 12.06], [-12.94, 4.99, 12.06], [-10.91, 0.75, 12.06], [0.0, 0.0, 13.85], [-10.56, 3.62, 13.85], [-13.29, 2.12, 13.85], [-11.93, 2.87, 15.63], [-12.94, 4.99, 15.63], [-10.91, 0.75, 15.63], [0.0, 0.0, 17.42], [-10.56, 3.62, 17.42], [-13.29, 2.12, 17.42], [-11.93, 2.87, 19.2], [-12.94, 4.99, 19.2], [-10.91, 0.75, 19.2], [0.0, 0.0, 20.99], [-10.56, 3.62, 20.99], [-13.29, 2.12, 20.99], [-11.93, 2.87, 22.77], [-12.94, 4.99, 22.77], [-10.91, 0.75, 22.77], [-0.02, 5.71, 24.55], [-10.57, 3.62, 24.55], [-13.32, 2.1, 24.54], [-11.96, 2.84, 26.34], [-12.98, 4.9, 26.27], [-10.99, 0.73, 26.21], [-14.19, 5.49, 28.09], [-10.64, 3.78, 28.06], [-13.21, 1.84, 28.1], [-9.5, 0.64, 50.92], [-7.77, 5.68, 50.39], [-6.04, 4.79, 50.1], [-10.24, 1.61, 49.4], [-7.44, 1.22, 48.8], [-10.93, 2.68, 47.75], [-6.53, 0.24, 47.29], [-9.41, 0.55, 46.73], [-7.44, 2.92, 46.14], [-5.69, 5.19, 45.64], [-7.47, 1.61, 44.58], [-5.64, 0.77, 44.1], [-7.59, 4.16, 43.5], [-8.28, 2.41, 42.93], [-9.09, 0.53, 42.49], [-9.1, 3.4, 41.35], [-8.28, 5.28, 40.9], [-7.59, 1.29, 40.33], [-9.22, 2.21, 39.73], [-7.48, 4.48, 39.25], [-9.26, 0.89, 38.19], [-7.43, 0.05, 37.71], [-5.8, 4.88, 37.1], [-10.07, 1.69, 36.53], [-7.3, 1.25, 36.09], [-10.89, 2.69, 34.95], [-6.5, 0.23, 34.53], [-9.43, 0.55, 33.92], [-7.44, 2.86, 33.38], [-5.72, 5.09, 32.91], [-7.54, 1.4, 31.97], [-5.86, 0.42, 31.23], [-7.73, 3.88, 30.66], [-8.37, 2.07, 30.21], [-9.13, 0.25, 29.66], [-5.92, 2.08, 50.92], [-4.19, 1.37, 50.39], [-2.47, 0.48, 50.1], [-6.67, 3.05, 49.4], [-3.86, 2.65, 48.8], [-7.35, 4.12, 47.75], [-2.95, 1.67, 47.29], [-5.83, 1.99, 46.73], [-3.87, 4.36, 46.14], [-2.11, 0.89, 45.64], [-3.9, 3.04, 44.58], [-2.06, 2.21, 44.1], [-4.01, 5.6, 43.5], [-4.71, 3.85, 42.93], [-5.51, 1.97, 42.49], [-5.52, 4.84, 41.35], [-4.7, 0.97, 40.9], [-4.02, 2.72, 40.33], [-5.64, 3.65, 39.73], [-3.9, 0.17, 39.25], [-5.68, 2.32, 38.19], [-3.85, 1.49, 37.71], [-2.22, 0.57, 37.1], [-6.5, 3.13, 36.53], [-3.72, 2.68, 36.09], [-7.31, 4.12, 34.95], [-2.91, 1.69, 34.49], [-5.79, 1.97, 33.97], [-3.89, 4.33, 33.37], [-2.08, 0.99, 32.77], [-4.0, 2.96, 31.92], [-2.13, 2.46, 31.28], [-4.44, 5.23, 30.14], [-5.1, 3.26, 30.17], [-5.92, 1.33, 29.48], [-2.34, 3.51, 50.92], [-0.61, 2.81, 50.39], [-13.2, 1.92, 50.1], [-3.09, 4.49, 49.4], [-0.28, 4.09, 48.8], [-3.77, 5.55, 47.75], [-13.69, 3.11, 47.29], [-2.25, 3.42, 46.73], [-0.29, 0.05, 46.14], [-12.84, 2.32, 45.64], [-0.32, 4.48, 44.58], [-12.8, 3.65, 44.1], [-0.43, 1.29, 43.5], [-1.13, 5.28, 42.93], [-1.94, 3.4, 42.49], [-1.94, 0.53, 41.35], [-1.13, 2.41, 40.9], [-0.44, 4.16, 40.33], [-2.07, 5.08, 39.73], [-0.32, 1.6, 39.25], [-2.11, 3.76, 38.19], [-0.27, 2.93, 37.71], [-12.96, 2.01, 37.1], [-2.92, 4.56, 36.53], [-0.15, 4.12, 36.09], [-3.73, 5.56, 34.95], [-13.66, 3.14, 34.48], [-2.23, 3.46, 33.95], [-0.26, 0.09, 33.31], [-12.84, 2.42, 32.78], [-0.32, 4.57, 31.79], [-12.91, 3.74, 31.19], [-0.51, 1.7, 30.5], [-1.41, 5.73, 30.08], [-2.11, 3.82, 29.65], [-13.08, 4.95, 50.92], [-11.34, 4.24, 50.39], [-9.62, 3.35, 50.1], [-13.82, 0.18, 49.4], [-11.01, 5.52, 48.8], [-0.19, 1.25, 47.75], [-10.11, 4.55, 47.29], [-12.98, 4.86, 46.73], [-11.02, 1.48, 46.14], [-9.27, 3.76, 45.64], [-11.05, 0.17, 44.58], [-9.22, 5.08, 44.1], [-11.17, 2.73, 43.5], [-11.86, 0.97, 42.93], [-12.67, 4.84, 42.49], [-12.68, 1.97, 41.35], [-11.86, 3.84, 40.9], [-11.17, 5.6, 40.33], [-12.8, 0.77, 39.73], [-11.06, 3.04, 39.25], [-12.84, 5.2, 38.19], [-11.01, 4.36, 37.71], [-9.38, 3.45, 37.1], [-13.65, 0.26, 36.53], [-10.88, 5.56, 36.09], [-0.15, 1.25, 34.95], [-10.1, 4.55, 34.51], [-12.98, 4.9, 33.94], [-11.03, 1.5, 33.3], [-9.29, 3.68, 32.9], [-11.08, 0.18, 31.74], [-9.33, 4.87, 31.28], [-11.28, 2.78, 30.59], [-12.01, 1.02, 30.07], [-12.84, 4.97, 29.48]], "relaxed_positions_A": [[-9.54, 5.74, 6.98], [-5.73, 3.68, 6.68], [-8.58, 2.06, 6.69], [-7.15, 2.87, 8.47], [-8.15, 4.96, 8.53], [-6.16, 0.78, 8.54], [-9.54, 5.74, 10.28], [-5.79, 3.62, 10.27], [-8.52, 2.13, 10.27], [-7.16, 2.87, 12.06], [-8.17, 4.99, 12.06], [-6.14, 0.75, 12.06], [-9.54, 0.0, 13.85], [-5.79, 3.62, 13.85], [-8.52, 2.12, 13.85], [-7.16, 2.87, 15.63], [-8.17, 4.99, 15.63], [-6.14, 0.75, 15.63], [-9.54, 0.0, 17.42], [-5.79, 3.62, 17.42], [-8.52, 2.12, 17.42], [-7.16, 2.87, 19.2], [-8.17, 4.99, 19.2], [-6.14, 0.75, 19.2], [-9.54, 0.0, 20.99], [-5.79, 3.62, 20.99], [-8.52, 2.12, 20.99], [-7.16, 2.87, 22.77], [-8.17, 4.99, 22.77], [-6.14, 0.75, 22.77], [-9.54, 0.01, 24.51], [-5.77, 3.63, 24.57], [-8.53, 2.14, 24.54], [-7.18, 2.93, 26.34], [-8.19, 5.06, 26.29], [-6.16, 0.8, 26.31], [-9.59, 0.09, 27.91], [-5.77, 3.67, 28.07], [-8.76, 2.29, 27.89], [-4.77, 5.74, 6.98], [-0.96, 3.68, 6.68], [-3.81, 2.06, 6.69], [-2.38, 2.87, 8.47], [-3.38, 4.96, 8.53], [-1.39, 0.78, 8.54], [-4.77, 5.74, 10.28], [-1.02, 3.62, 10.27], [-3.75, 2.13, 10.27], [-2.39, 2.87, 12.06], [-3.4, 4.99, 12.06], [-1.37, 0.75, 12.06], [-4.77, 0.0, 13.85], [-1.02, 3.62, 13.85], [-3.75, 2.12, 13.85], [-2.39, 2.87, 15.63], [-3.4, 4.99, 15.63], [-1.37, 0.75, 15.63], [-4.77, 0.0, 17.42], [-1.02, 3.62, 17.42], [-3.75, 2.12, 17.42], [-2.39, 2.87, 19.2], [-3.4, 4.99, 19.2], [-1.37, 0.75, 19.2], [-4.77, 0.0, 20.99], [-1.02, 3.62, 20.99], [-3.75, 2.12, 20.99], [-2.39, 2.87, 22.77], [-3.4, 4.99, 22.77], [-1.37, 0.75, 22.77], [-4.76, -0.0, 24.58], [-1.03, 3.59, 24.59], [-3.73, 2.11, 24.59], [-2.35, 2.8, 26.47], [-3.4, 4.97, 26.45], [-1.35, 0.64, 26.41], [-5.0, 0.13, 28.22], [-0.96, 3.52, 28.21], [-3.76, 2.06, 28.14], [-14.31, 5.74, 6.98], [-10.5, 3.68, 6.68], [-13.35, 2.06, 6.69], [-11.92, 2.87, 8.47], [-12.92, 4.96, 8.53], [-10.93, 0.78, 8.54], [-14.31, 5.74, 10.28], [-10.56, 3.62, 10.27], [-13.29, 2.13, 10.27], [-11.93, 2.87, 12.06], [-12.94, 4.99, 12.06], [-10.91, 0.75, 12.06], [0.0, 0.0, 13.85], [-10.56, 3.62, 13.85], [-13.29, 2.12, 13.85], [-11.93, 2.87, 15.63], [-12.94, 4.99, 15.63], [-10.91, 0.75, 15.63], [0.0, 0.0, 17.42], [-10.56, 3.62, 17.42], [-13.29, 2.12, 17.42], [-11.93, 2.87, 19.2], [-12.94, 4.99, 19.2], [-10.91, 0.75, 19.2], [0.0, 0.0, 20.99], [-10.56, 3.62, 20.99], [-13.29, 2.12, 20.99], [-11.93, 2.87, 22.77], [-12.94, 4.99, 22.77], [-10.91, 0.75, 22.77], [-0.02, 5.71, 24.56], [-10.57, 3.63, 24.54], [-13.32, 2.09, 24.55], [-11.94, 2.85, 26.32], [-12.96, 4.91, 26.29], [-10.95, 0.73, 26.22], [-14.2, 5.5, 28.13], [-10.62, 3.77, 28.07], [-13.2, 1.86, 28.09], [-9.45, 0.79, 50.91], [-7.71, 5.83, 50.38], [-5.99, 4.94, 50.08], [-10.19, 1.76, 49.38], [-7.38, 1.36, 48.79], [-10.87, 2.83, 47.74], [-6.48, 0.38, 47.28], [-9.35, 0.7, 46.72], [-7.39, 3.07, 46.12], [-5.63, 5.34, 45.63], [-7.42, 1.75, 44.57], [-5.59, 0.92, 44.09], [-7.53, 4.31, 43.48], [-8.23, 2.56, 42.92], [-9.04, 0.68, 42.47], [-9.04, 3.55, 41.34], [-8.23, 5.43, 40.89], [-7.54, 1.43, 40.32], [-9.17, 2.36, 39.72], [-7.42, 4.62, 39.24], [-9.21, 1.03, 38.17], [-7.38, 0.2, 37.69], [-5.75, 5.03, 37.09], [-10.02, 1.84, 36.52], [-7.25, 1.4, 36.08], [-10.83, 2.83, 34.94], [-6.43, 0.39, 34.51], [-9.41, 0.69, 33.91], [-7.39, 2.99, 33.38], [-5.59, 5.34, 32.87], [-7.52, 1.51, 31.98], [-5.84, 0.58, 31.1], [-7.74, 3.97, 30.64], [-8.38, 2.15, 30.23], [-9.21, 0.34, 29.69], [-5.87, 2.22, 50.91], [-4.13, 1.52, 50.38], [-2.41, 0.63, 50.08], [-6.61, 3.2, 49.38], [-3.8, 2.8, 48.79], [-7.29, 4.26, 47.74], [-2.9, 1.82, 47.28], [-5.77, 2.14, 46.72], [-3.81, 4.5, 46.12], [-2.06, 1.03, 45.63], [-3.84, 3.19, 44.57], [-2.01, 2.36, 44.09], [-3.96, 5.75, 43.48], [-4.65, 3.99, 42.92], [-5.46, 2.11, 42.47], [-5.47, 4.99, 41.34], [-4.65, 1.12, 40.89], [-3.96, 2.87, 40.32], [-5.59, 3.79, 39.72], [-3.85, 0.31, 39.24], [-5.63, 2.47, 38.17], [-3.8, 1.64, 37.69], [-2.17, 0.72, 37.09], [-6.44, 3.27, 36.52], [-3.67, 2.83, 36.08], [-7.26, 4.27, 34.94], [-2.86, 1.84, 34.48], [-5.74, 2.13, 33.97], [-3.81, 4.5, 33.38], [-2.03, 1.13, 32.76], [-3.93, 3.1, 32.01], [-2.14, 2.56, 31.27], [-4.34, 5.48, 30.09], [-5.18, 3.34, 30.4], [-6.23, 0.97, 29.18], [-2.29, 3.66, 50.91], [-0.56, 2.95, 50.38], [-13.15, 2.06, 50.08], [-3.04, 4.63, 49.38], [-0.23, 4.24, 48.79], [-3.72, 5.7, 47.74], [-13.63, 3.26, 47.28], [-2.2, 3.57, 46.72], [-0.24, 0.19, 46.12], [-12.79, 2.47, 45.63], [-0.26, 4.62, 44.57], [-12.74, 3.79, 44.09], [-0.38, 1.44, 43.48], [-1.07, 5.43, 42.92], [-1.88, 3.55, 42.47], [-1.89, 0.68, 41.34], [-1.07, 2.55, 40.89], [-0.38, 4.31, 40.32], [-2.01, 5.23, 39.72], [-0.27, 1.75, 39.24], [-2.05, 3.91, 38.17], [-0.22, 3.07, 37.69], [-12.9, 2.16, 37.09], [-2.86, 4.71, 36.52], [-0.09, 4.27, 36.08], [-3.68, 5.71, 34.94], [-13.63, 3.28, 34.48], [-2.18, 3.6, 33.97], [-0.23, 0.23, 33.3], [-12.83, 2.53, 32.8], [-0.31, 4.73, 31.77], [-12.92, 3.83, 31.21], [-0.63, 1.79, 30.31], [-1.52, 5.79, 30.01], [-2.18, 3.88, 29.65], [-13.02, 5.1, 50.91], [-11.29, 4.39, 50.38], [-9.57, 3.5, 50.08], [-13.77, 0.32, 49.38], [-10.96, 5.67, 48.79], [-0.14, 1.39, 47.74], [-10.05, 4.69, 47.28], [-12.93, 5.01, 46.72], [-10.97, 1.63, 46.12], [-9.21, 3.9, 45.63], [-11.0, 0.32, 44.57], [-9.16, 5.23, 44.09], [-11.11, 2.87, 43.48], [-11.81, 1.12, 42.92], [-12.61, 4.99, 42.47], [-12.62, 2.11, 41.34], [-11.81, 3.99, 40.89], [-11.12, 5.74, 40.32], [-12.75, 0.92, 39.72], [-11.0, 3.19, 39.24], [-12.79, 5.34, 38.17], [-10.95, 4.51, 37.69], [-9.32, 3.59, 37.09], [-13.6, 0.4, 36.52], [-10.83, 5.7, 36.08], [-0.1, 1.4, 34.94], [-10.05, 4.69, 34.51], [-12.95, 5.03, 33.93], [-11.01, 1.63, 33.3], [-9.25, 3.77, 32.92], [-11.08, 0.28, 31.76], [-9.33, 4.96, 31.3], [-11.31, 2.81, 30.67], [-12.04, 1.07, 30.09], [-12.83, 5.01, 29.49]], "largest_force_eV_per_A": 0.049}, "notes_on_the_results": {"warnings": ["Alone, the slab of FeSe₂ has states deep in its gap, as a face that isn't fully reconstructed does. Its bare levels, the dipole and the work may therefore be far from a real surface's, and so may the line-up where the crystals hardly bond.", "Alone, the slab of Au₂O₃ has states deep in its gap, as a face that isn't fully reconstructed does. Its bare levels, the dipole and the work may therefore be far from a real surface's, and so may the line-up where the crystals hardly bond.", "The joined cell has next to no gap in r²SCAN, so the offsets depend on how the states there are filled.", "The joined cell has rearranged, moving an atom of O in Au₂O₃ by 1.5 Å, and another search could end elsewhere.", "The crystals have begun to react or mix, and the values include that. These atoms have lost at least half of their shortest bonds to their own crystal, and are bonded to the other: 1 O of Au₂O₃ (from Au to Fe).", "The comparison with measurements had no search of the whole zone, and took every spin–orbit shift from r²SCAN, so it doesn't test how the edges of FeSe₂ are found here."]}, "run_times": ["structure search with the learned potential PET-MAD and D3 (257 atoms): 537 s on 16 vCPUs (AMD EPYC).", "r²SCAN+rVV10 potentials and edges of a bulk crystal in our DFT code, 2 runs (6 to 10 atoms): 6 to 10 s each on 16 vCPUs (AMD EPYC).", "HSE06 band edges of a bulk crystal in our DFT code, 2 runs (6 to 10 atoms): 12 to 13 s each on 16 vCPUs (AMD EPYC).", "r²SCAN+rVV10 relaxation of a slab in our DFT code, 4 runs (117 to 257 atoms): 550 to 5,598 s each on 16 vCPUs (AMD EPYC, Intel Xeon).", "r²SCAN+rVV10 single point of a slab in our DFT code, 3 runs (117 to 257 atoms): 113 to 623 s each on 16 vCPUs (AMD EPYC, Intel Xeon).", "HSE06 band edges of FeSe₂, at listed points and over the zone, in our DFT code (6 atoms): 11 s on 16 vCPUs (AMD EPYC).", "HSE06 band edges of Au₂O₃, at listed points and over the zone, in our DFT code (10 atoms): 18 s on 16 vCPUs (AMD EPYC)."]}